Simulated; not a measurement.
{"formula": "Gd6CrSi2S14", "space_group": "P1", "property": "altermagnetism and spin splitting", "method": {"name": "r²SCAN", "program": "dft", "known_error": "Its classing of a given order agreed with a second analysis for all 137 antiferromagnets in our tests, so it is as sure as the calculated order and structure."}, "notes": ["The remaining notes are on the crystal's structure and ground state.", "r²SCAN can choose the wrong magnetic order, or give one to a crystal that really has none."], "caution": "The crystal's structure or ground state is in some doubt; see the notes after the results.", "values": {"is_altermagnet": false, "largest_spin_moment_within_a_sphere_μB": 6.97}, "structure": {"cell": {"a": 5.679, "b": 9.876, "c": 9.969, "alpha": 119.41, "beta": 90.36, "gamma": 90.02}, "sites": [["Gd", "1a", 0, 0, 0], ["Gd", "1a", 0.0018, 0.5193, 0.1018], ["Gd", "1a", 0.0045, 0.41, 0.5095], ["Gd", "1a", 0.5039, 0.2888, 0.7445], ["Gd", "1a", 0.5055, 0.8745, 0.2325], ["Gd", "1a", 0.5072, 0.7675, 0.6424], ["Cr", "1a", 0.23, 0.6428, 0.8695], ["Si", "1a", 0.0946, 0.9754, 0.5389], ["Si", "1a", 0.5874, 0.3118, 0.2038], ["S", "1a", 0.2189, 0.3091, 0.2021], ["S", "1a", 0.2398, 0.1219, 0.4591], ["S", "1a", 0.2399, 0.7502, 0.3965], ["S", "1a", 0.2409, 0.0559, 0.7627], ["S", "1a", 0.4628, 0.8838, 0.9602], ["S", "1a", 0.4636, 0.5569, 0.0249], ["S", "1a", 0.4798, 0.4786, 0.6141], ["S", "1a", 0.7258, 0.978, 0.5417], ["S", "1a", 0.7321, 0.2314, 0.98], ["S", "1a", 0.7346, 0.1636, 0.2811], ["S", "1a", 0.735, 0.5372, 0.3465], ["S", "1a", 0.98, 0.8091, 0.1286], ["S", "1a", 0.9964, 0.7269, 0.7141], ["S", "1a", 0.9986, 0.4016, 0.786]], "relaxed_in": "r²SCAN", "starting_structure": "a guess, made by putting other elements into another crystal's structure, and relaxing or resizing it with learned potentials"}, "ground_state": {"method": "r²SCAN", "program": "dft", "energy_above_hull_meV_per_atom": 0, "magnetic_order": "antiferromagnetic"}, "notes_on_the_results": {"notes": ["In the calculated order, Cr spins are opposed in all of the Cr–Cr pairs at 5.68 Å. In the calculated order, Gd spins are opposed in all of the Gd2–Gd5 pairs at 4.18 Å and in none of the Gd3–Gd4 pairs at 4.20 Å. An element's sites are numbered as they come in the structure. The real crystal's pattern can be another.", "It isn't an altermagnet, since a translation takes one spin's atoms to the other's, which makes the two spins' bands the same at every k-point. None of the orders that were searched is one.", "The remaining notes are on the crystal's structure and ground state.", "The crystal's relaxation began in space group P3 with 23 atoms in the primitive cell, and didn't keep that symmetry.", "Without a U, the gap in r²SCAN of a compound with moments on an open d shell can be several times too narrow."]}}